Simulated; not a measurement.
{"material": "P6₃/mmc Ti₃SiC₂(0001) on P-4m2 AlGaAs₂(112) [zincblende (110)]", "family": "metals on semiconductors and insulators", "design": {"substrate": "AlGaAs2", "film": "Ti3SiC2", "fit": 1}, "method": "One abrupt interface between two stoichiometric slabs in vacuum, at 0 K, with the film strained to the substrate. Indices are on the axes of each space group's standard setting. Each crystal was relaxed beforehand in r²SCAN+rVV10 in VASP. The learned potential PET-MAD ranked its faces and endings, and with D3 chose the arrangement, and but for magnetic metals and some other magnets set the film's thinning and inner displacements and each slab's far face, which DFT holds as they are. r²SCAN+rVV10 in our DFT code (PAW, 480 eV, dipole correction) relaxed up to 6 Å on each side of the interface, and the same atoms of each slab alone, for up to three pairs of endings. The values are those of the pair with the highest work of separation less the cost of its two cuts, which is the potential's less what the bare slabs gain in DFT. Band edges are those of the unstrained bulk crystals in HSE06, plus any spin–orbit shift from r²SCAN in VASP, lined up by the atoms' potentials in each slab's middle, and followed to the interface along any field there.", "check_against_measurements": {"summary": "The barriers were compared with published measurements on 249 pairs, whatever face was measured and with a pair's two barriers related by its measured gap, and were 0.45 eV off for electrons and 0.53 for holes (root mean square), with the largest misses on wide gaps. Their differences between two substrates under one metal beat predicting none, though for electrons only narrowly without the gaps of over 5 eV, but those between two metals on one substrate didn't: they were 0.44 eV off against 0.38, though 70% of those measured at 0.2 eV or more had the right sign. The works were compared with those of 62 pairs, mostly from liquid drops on ceramics or glass and then raised by 28% (the median by which the solid metals' calculated surface energies exceed their liquids' measured surface tensions), and were 0.76 J/m² too high on average, most of all on nitrides, SiC and diamond, and their differences were worse than predicting none (1.04 against 0.54 J/m²). The dipole is unchecked. Where two metals' barriers were calculated to differ by 0.65 eV or more, the measured difference was typically a third of that, so a ranking of metals is the calculation's, and may not hold in real contacts. The 25 electron barriers that were calculated at 0.6 eV or less, with 1.5 eV or more for holes, were 0.5 eV too low on average. About a fifth of the library was added after this comparison: most of its magnets, ordered alloys and semimetals, every crystal of over 24 atoms, and those with Pr, Nd or a noble gas. Eleven electron barriers with those metals, seven of them Cr's, were then 0.77 eV off, or 0.43 without Cr on BN, which was 2.2 eV too low. Three more were stopped unfinished.", "properties": {"electron barrier": {"bar": "missed, with an error in a change of substrate of 0.63 eV, against a bar of 0.40 and 1.31 for predicting no change", "least_change_taken_as_resolved": "0.65 eV"}, "hole barrier": {"bar": "missed, with an error in a change of substrate of 0.80 eV, against a bar of 0.40 and 1.71 for predicting no change", "least_change_taken_as_resolved": "0.8 eV"}}, "failed": {"a barrier's change between two metals on one substrate": "an error of 0.44 eV, against a bar of 0.40 and 0.38 for predicting no change", "work of separation": "an error in a change of 1.04 J/m², against a bar of 0.45 and 0.54 for predicting no change"}}, "known_limit": "Against measurements of liquid metals on crystals with a gap, this method's works of separation did worse than predicting no change. They are those of ideal, clean faces, and can be many times the measured ones, above all on diamond, SiC and nitrides.", "warnings": ["AlGaAs₂ is a small ordered cell, which stands for a crystal whose mixed atoms are usually disordered. Its gap and band edges may differ from a random one's by a few tenths of an eV.", "Nothing tests how far the two crystals would react in time, or whether this interface could be grown. Other faces, endings or oxygen contents can give very different values."], "substrate": {"formula": "AlGaAs2", "space_group": "P-4m2", "lattice_lengths_A": [3.996, 3.996, 5.672], "face": "(112)", "cells_in_the_ending": 1, "outer_planes_before_relaxing": "AlGaAs₂, AlGaAs₂ at 2.0 Å", "on_the_relaxed_bare_face": "each element's outermost atom lies at a depth of 0.0 Å for As, 0.7 Å for Ga and 0.7 Å for Al", "hse06_gap_eV": 1.75, "r2scan_rvv10_gap_without_spin_orbit_coupling_eV": 1.46, "spin_orbit_coupling_included": true, "bare_ionisation_energy_eV": 5.47, "bare_electron_affinity_eV": 3.72}, "film": {"formula": "Ti3SiC2", "space_group": "P6_3/mmc", "lattice_lengths_A": [3.066, 3.066, 17.651], "face": "(0001)", "cells_in_the_ending": 1, "outer_planes_before_relaxing": "Ti, C at 1.1 Å, Ti at 2.4 Å", "on_the_relaxed_bare_face": "each element's outermost atom lies at a depth of 0.0 Å for Ti, 1.0 Å for C and 6.7 Å for Si", "note": "The lattice lengths are the unstrained crystal's, and the bare levels the strained film's.", "bare_work_function_eV": 4.8}, "fit": "11 cells of Ti₃SiC₂(0001) on 2 of AlGaAs₂(112), with [5-4-10] along [11-1], in 90.5 Å² and 220 atoms; the film is strained by +3.8% and −2.6% in the plane and −0.4% along its normal", "values": {"electron_barrier_eV": 0.72, "hole_barrier_eV": 1.03, "work_of_separation_J_per_m2": 2.93, "shortest_distance_across_A": 2.54, "interface_dipole_eV": 0.36}, "standard_errors": {}, "definitions": {"electron_barrier_eV": "The substrate's conduction edge less the Fermi level.", "hole_barrier_eV": "The Fermi level less the substrate's valence edge.", "work_of_separation_J_per_m2": "The energy to part the interface into two relaxed slabs, with the film still strained.", "shortest_distance_across_A": "The shortest distance between an atom of the substrate and one of the film.", "interface_dipole_eV": "How far joining raises the film's levels against the substrate's, from where a common vacuum level puts them."}, "search": ["the learned potential PET-MAD, with D3's dispersion, relaxed 64 placings of 2 pairs of endings, and has a work of separation of 3.08 J/m² for this one", "AlGaAs₂ ends, before relaxing and in one cell of its face, in AlGaAs₂, AlGaAs₂ at 2.0 Å", "Ti₃SiC₂ ends, before relaxing and in one cell of its face, in Ti, C at 1.1 Å, Ti at 2.4 Å", "AlGaAs₂'s indices are on its ordered cell's axes, and its (112) is the (110) face of its parent zincblende"], "other_endings": ["in the same DFT with Ti₃SiC₂ ending in Si, Ti at 2.0 Å, which ranks 1.04 J/m² behind: electron barrier 0.79 eV, hole barrier 0.96 eV, dipole +0.29 eV and work of separation 1.53 J/m², with a bare work function of 4.81 eV for Ti₃SiC₂ and Si–As nearest across (its joined cell's furthest atom, of Si, moved 1.23 Å; less sure, for a rearranged joined cell and a rearranged bare slab)"], "bonding": "shortest distance across 2.54 Å (Ti–As, the film's atom first); contacts within 1.17 times their covalent radii and 0.7 Å of both atoms' shortest: Ti–As 13.3 per nm² at 2.54–2.97 Å, Ti–Ga 6.6 per nm² at 2.58–3.06 Å, Ti–Al 6.6 per nm² at 2.75–3.03 Å", "structure": {"cell_A": [[0.0, 8.007, 0.0], [-11.302, 0.0, 0.0], [0.0, 0.0, 51.2]], "symbols": "As Ga Al As As Ga Al As As Ga Al As As Ga Al As As Ga Al As As Ga Al As As Ga Al As As Ga Al As As Ga Al As As Ga Al As As Ga Al As As Ga Al As As Ga Al As As Ga Al As As Ga Al As As Ga Al As As Ga Al As As Ga Al As As Ga Al As As Ga Al As As Ga Al As As Ga Al As Si Ti C Ti C Ti Si Ti C Ti C Ti Si Ti C Ti C Ti Si Ti C Ti C Ti Si Ti C Ti C Ti Si Ti C Ti C Ti Si Ti C Ti C Ti Si Ti C Ti C Ti Si Ti C Ti C Ti Si Ti C Ti C Ti Si Ti C Ti C Ti Si Ti C Ti C Ti Si Ti C Ti C Ti Si Ti C Ti C Ti Si Ti C Ti C Ti Si Ti C Ti C Ti Si Ti C Ti C Ti Si Ti C Ti C Ti Si Ti C Ti C Ti Si Ti C Ti C Ti Si Ti C Ti C Ti Si Ti C Ti C Ti", "substrate_atoms": 88, "positions_from_the_learned_potential_A": [[-1.61, 1.96, 6.53], [-6.07, 3.95, 7.22], [-6.07, 7.97, 7.21], [-1.58, 5.96, 6.54], [-4.23, 7.96, 8.78], [-2.81, 1.95, 8.69], [-2.81, 5.96, 8.66], [-4.23, 3.96, 8.79], [-1.45, 5.95, 10.74], [-5.67, 7.95, 10.78], [-5.66, 3.96, 10.79], [-1.43, 1.96, 10.76], [-4.24, 3.95, 12.76], [-2.83, 5.95, 12.77], [-2.83, 1.95, 12.77], [-4.24, 7.96, 12.77], [-1.41, 1.96, 14.77], [-5.65, 3.96, 14.77], [-5.65, 7.96, 14.77], [-1.41, 5.96, 14.77], [-4.24, 7.97, 16.77], [-2.83, 1.96, 16.77], [-2.83, 5.97, 16.77], [-4.24, 3.97, 16.77], [-1.41, 5.97, 18.77], [-5.65, 7.98, 18.77], [-5.65, 3.97, 18.77], [-1.41, 1.97, 18.77], [-4.24, 3.98, 20.77], [-2.83, 5.98, 20.77], [-2.83, 1.98, 20.77], [-4.24, 7.99, 20.77], [-1.35, 2.0, 22.76], [-5.68, 3.92, 22.72], [-5.74, 7.99, 22.7], [-1.37, 6.0, 22.78], [-4.29, 0.01, 24.63], [-2.75, 1.89, 24.73], [-2.93, 5.99, 24.63], [-4.19, 3.93, 24.65], [-2.25, 5.86, 26.95], [-5.2, 0.36, 26.82], [-5.32, 4.29, 26.75], [-1.4, 1.52, 26.86], [-7.26, 1.96, 6.53], [-0.42, 3.95, 7.22], [-0.42, 7.97, 7.21], [-7.23, 5.96, 6.54], [-9.88, 7.96, 8.78], [-8.46, 1.95, 8.69], [-8.46, 5.96, 8.66], [-9.88, 3.96, 8.79], [-7.1, 5.95, 10.74], [-0.02, 7.95, 10.78], [-0.01, 3.96, 10.79], [-7.08, 1.96, 10.76], [-9.89, 3.95, 12.76], [-8.48, 5.95, 12.77], [-8.48, 1.95, 12.77], [-9.89, 7.96, 12.77], [-7.06, 1.96, 14.77], [-11.3, 3.96, 14.77], [0.0, 7.96, 14.77], [-7.06, 5.96, 14.77], [-9.89, 7.97, 16.77], [-8.48, 1.96, 16.77], [-8.48, 5.97, 16.77], [-9.89, 3.97, 16.77], [-7.06, 5.97, 18.77], [0.0, 7.98, 18.77], [-11.3, 3.97, 18.77], [-7.06, 1.97, 18.77], [-9.89, 3.98, 20.77], [-8.48, 5.98, 20.77], [-8.48, 1.98, 20.77], [-9.89, 7.99, 20.77], [-7.15, 1.97, 22.82], [-11.25, 4.0, 22.8], [-11.28, 8.0, 22.75], [-7.06, 5.93, 22.79], [-9.85, 7.94, 24.74], [-8.53, 2.04, 24.87], [-8.42, 5.98, 24.82], [-9.98, 4.03, 24.94], [-7.18, 6.24, 26.93], [-10.95, 7.37, 26.84], [-0.31, 4.03, 26.83], [-6.99, 2.38, 26.86], [-2.46, 6.31, 44.67], [-2.8, 0.01, 42.51], [-4.17, 6.81, 41.41], [-2.45, 6.33, 40.13], [-2.8, 0.02, 38.84], [-4.16, 6.83, 37.74], [-2.44, 6.38, 35.73], [-4.16, 6.83, 33.71], [-2.8, 0.02, 32.61], [-2.45, 6.35, 31.32], [-4.14, 6.8, 30.01], [-2.8, 0.03, 28.87], [-4.51, 0.48, 44.67], [-4.85, 2.2, 42.51], [-6.22, 0.99, 41.41], [-4.51, 0.51, 40.13], [-4.85, 2.21, 38.84], [-6.22, 1.0, 37.74], [-4.5, 0.56, 35.73], [-6.22, 1.0, 33.71], [-4.85, 2.2, 32.62], [-4.5, 0.5, 31.31], [-6.23, 0.98, 30.05], [-4.91, 2.21, 28.94], [-3.49, 3.4, 44.67], [-3.83, 5.11, 42.51], [-5.19, 3.9, 41.41], [-3.48, 3.42, 40.13], [-3.82, 5.12, 38.84], [-5.19, 3.91, 37.74], [-3.47, 3.47, 35.73], [-5.19, 3.91, 33.71], [-3.82, 5.12, 32.62], [-3.5, 3.4, 31.32], [-5.21, 3.89, 30.07], [-3.79, 5.08, 29.01], [-7.6, 7.76, 44.67], [-7.94, 1.47, 42.51], [-9.3, 0.26, 41.41], [-7.59, 7.79, 40.13], [-7.93, 1.48, 38.84], [-9.3, 0.27, 37.74], [-7.58, 7.83, 35.73], [-9.3, 0.27, 33.71], [-7.93, 1.48, 32.63], [-7.6, 7.77, 31.35], [-9.31, 0.25, 30.03], [-7.92, 1.47, 29.04], [-6.57, 2.67, 44.67], [-6.91, 4.38, 42.51], [-8.28, 3.17, 41.41], [-6.56, 2.69, 40.13], [-6.91, 4.39, 38.84], [-8.27, 3.19, 37.74], [-6.55, 2.74, 35.73], [-8.27, 3.19, 33.71], [-6.9, 4.39, 32.63], [-6.55, 2.69, 31.34], [-8.26, 3.16, 30.06], [-6.9, 4.37, 28.95], [-5.54, 5.58, 44.67], [-5.88, 7.29, 42.51], [-7.25, 6.08, 41.41], [-5.54, 5.6, 40.13], [-5.88, 7.3, 38.84], [-7.25, 6.1, 37.74], [-5.52, 5.65, 35.73], [-7.25, 6.1, 33.71], [-5.88, 7.3, 32.62], [-5.53, 5.58, 31.34], [-7.26, 6.06, 30.11], [-5.9, 7.23, 29.05], [-10.68, 7.03, 44.67], [-11.02, 0.74, 42.51], [-1.08, 7.54, 41.41], [-10.67, 7.06, 40.13], [-11.02, 0.75, 38.84], [-1.08, 7.55, 37.74], [-10.66, 7.11, 35.73], [-1.08, 7.55, 33.71], [-11.02, 0.75, 32.62], [-10.68, 7.06, 31.33], [-1.1, 7.55, 30.01], [-11.06, 0.76, 29.03], [-9.65, 1.94, 44.67], [-9.99, 3.65, 42.51], [-0.06, 2.45, 41.41], [-9.65, 1.96, 40.13], [-9.99, 3.66, 38.84], [-0.05, 2.46, 37.74], [-9.63, 2.01, 35.73], [-0.06, 2.46, 33.71], [-9.99, 3.66, 32.63], [-9.66, 1.95, 31.35], [-0.06, 2.47, 30.07], [-10.0, 3.66, 29.07], [-8.62, 4.85, 44.67], [-8.96, 6.56, 42.51], [-10.33, 5.36, 41.41], [-8.62, 4.87, 40.13], [-8.96, 6.58, 38.84], [-10.33, 5.37, 37.74], [-8.61, 4.92, 35.73], [-10.33, 5.37, 33.71], [-8.97, 6.57, 32.62], [-8.61, 4.87, 31.34], [-10.3, 5.35, 30.06], [-8.94, 6.55, 28.97], [-1.43, 1.21, 44.67], [-1.77, 2.93, 42.51], [-3.14, 1.72, 41.41], [-1.43, 1.23, 40.13], [-1.77, 2.94, 38.84], [-3.14, 1.73, 37.74], [-1.41, 1.28, 35.73], [-3.14, 1.73, 33.71], [-1.78, 2.93, 32.62], [-1.45, 1.23, 31.33], [-3.16, 1.72, 29.98], [-1.74, 2.94, 28.99], [-0.4, 4.12, 44.67], [-0.74, 5.84, 42.51], [-2.11, 4.63, 41.41], [-0.4, 4.15, 40.13], [-0.74, 5.85, 38.84], [-2.11, 4.64, 37.74], [-0.39, 4.19, 35.73], [-2.11, 4.64, 33.71], [-0.74, 5.85, 32.62], [-0.41, 4.16, 31.36], [-2.1, 4.64, 30.07], [-0.69, 5.82, 28.97]], "relaxed_positions_A": [[-1.61, 1.96, 6.53], [-6.07, 3.95, 7.22], [-6.07, 7.97, 7.21], [-1.58, 5.96, 6.54], [-4.23, 7.96, 8.78], [-2.81, 1.95, 8.69], [-2.81, 5.96, 8.66], [-4.23, 3.96, 8.79], [-1.45, 5.95, 10.74], [-5.67, 7.95, 10.78], [-5.66, 3.96, 10.79], [-1.43, 1.96, 10.76], [-4.24, 3.95, 12.76], [-2.83, 5.95, 12.77], [-2.83, 1.95, 12.77], [-4.24, 7.96, 12.77], [-1.41, 1.96, 14.77], [-5.65, 3.96, 14.77], [-5.65, 7.96, 14.77], [-1.41, 5.96, 14.77], [-4.24, 7.97, 16.77], [-2.83, 1.96, 16.77], [-2.83, 5.97, 16.77], [-4.24, 3.97, 16.77], [-1.41, 5.97, 18.77], [-5.65, 7.98, 18.77], [-5.65, 3.97, 18.77], [-1.41, 1.97, 18.77], [-4.24, 3.98, 20.77], [-2.83, 5.98, 20.77], [-2.83, 1.98, 20.77], [-4.24, 7.99, 20.77], [-1.36, 2.0, 22.76], [-5.68, 3.91, 22.73], [-5.73, 7.99, 22.72], [-1.37, 6.0, 22.78], [-4.25, 0.03, 24.63], [-2.71, 1.92, 24.8], [-2.91, 5.99, 24.67], [-4.2, 3.93, 24.65], [-2.33, 5.81, 27.02], [-5.1, 0.32, 26.85], [-5.23, 4.31, 26.81], [-1.44, 1.46, 26.92], [-7.26, 1.96, 6.53], [-0.42, 3.95, 7.22], [-0.42, 7.97, 7.21], [-7.23, 5.96, 6.54], [-9.88, 7.96, 8.78], [-8.46, 1.95, 8.69], [-8.46, 5.96, 8.66], [-9.88, 3.96, 8.79], [-7.1, 5.95, 10.74], [-0.02, 7.95, 10.78], [-0.01, 3.96, 10.79], [-7.08, 1.96, 10.76], [-9.89, 3.95, 12.76], [-8.48, 5.95, 12.77], [-8.48, 1.95, 12.77], [-9.89, 7.96, 12.77], [-7.06, 1.96, 14.77], [-11.3, 3.96, 14.77], [0.0, 7.96, 14.77], [-7.06, 5.96, 14.77], [-9.89, 7.97, 16.77], [-8.48, 1.96, 16.77], [-8.48, 5.97, 16.77], [-9.89, 3.97, 16.77], [-7.06, 5.97, 18.77], [0.0, 7.98, 18.77], [-11.3, 3.97, 18.77], [-7.06, 1.97, 18.77], [-9.89, 3.98, 20.77], [-8.48, 5.98, 20.77], [-8.48, 1.98, 20.77], [-9.89, 7.99, 20.77], [-7.15, 1.98, 22.82], [-11.25, 3.99, 22.8], [-11.28, 8.0, 22.77], [-7.06, 5.93, 22.79], [-9.83, 7.95, 24.74], [-8.48, 2.03, 24.94], [-8.43, 5.97, 24.83], [-9.98, 4.01, 24.91], [-7.25, 6.27, 26.98], [-10.71, 7.38, 26.92], [-0.26, 4.12, 26.84], [-6.93, 2.39, 26.91], [-2.52, 6.32, 44.7], [-2.86, 0.02, 42.54], [-4.23, 6.82, 41.44], [-2.52, 6.34, 40.16], [-2.86, 0.03, 38.87], [-4.23, 6.83, 37.77], [-2.51, 6.39, 35.76], [-4.23, 6.83, 33.74], [-2.86, 0.03, 32.64], [-2.5, 6.36, 31.36], [-4.21, 6.83, 30.05], [-2.86, 0.03, 28.92], [-4.58, 0.49, 44.7], [-4.92, 2.21, 42.54], [-6.29, 1.0, 41.44], [-4.58, 0.52, 40.16], [-4.92, 2.22, 38.87], [-6.28, 1.01, 37.77], [-4.56, 0.56, 35.76], [-6.29, 1.01, 33.74], [-4.91, 2.21, 32.64], [-4.56, 0.52, 31.36], [-6.29, 1.0, 30.05], [-4.94, 2.23, 28.98], [-3.55, 3.4, 44.7], [-3.89, 5.12, 42.54], [-5.26, 3.91, 41.44], [-3.55, 3.43, 40.16], [-3.89, 5.13, 38.87], [-5.26, 3.92, 37.77], [-3.53, 3.48, 35.76], [-5.26, 3.92, 33.74], [-3.88, 5.13, 32.65], [-3.55, 3.42, 31.37], [-5.27, 3.89, 30.12], [-3.86, 5.09, 29.06], [-7.66, 7.77, 44.7], [-8.0, 1.48, 42.54], [-9.37, 0.27, 41.44], [-7.66, 7.8, 40.16], [-8.0, 1.49, 38.87], [-9.37, 0.28, 37.77], [-7.64, 7.84, 35.76], [-9.37, 0.28, 33.74], [-8.0, 1.48, 32.65], [-7.66, 7.78, 31.38], [-9.38, 0.26, 30.08], [-8.03, 1.48, 29.04], [-6.63, 2.68, 44.7], [-6.97, 4.39, 42.54], [-8.34, 3.18, 41.44], [-6.63, 2.7, 40.16], [-6.97, 4.4, 38.87], [-8.34, 3.2, 37.77], [-6.62, 2.75, 35.76], [-8.34, 3.2, 33.74], [-6.97, 4.39, 32.66], [-6.62, 2.7, 31.38], [-8.32, 3.18, 30.09], [-6.94, 4.38, 29.01], [-5.61, 5.59, 44.7], [-5.95, 7.3, 42.54], [-7.32, 6.09, 41.44], [-5.6, 5.61, 40.16], [-5.94, 7.31, 38.87], [-7.31, 6.11, 37.77], [-5.59, 5.66, 35.76], [-7.31, 6.11, 33.74], [-5.94, 7.31, 32.65], [-5.6, 5.6, 31.39], [-7.32, 6.07, 30.13], [-5.96, 7.24, 29.05], [-10.74, 7.04, 44.7], [-11.08, 0.75, 42.54], [-1.15, 7.55, 41.44], [-10.74, 7.07, 40.16], [-11.08, 0.76, 38.87], [-1.15, 7.56, 37.77], [-10.73, 7.12, 35.76], [-1.15, 7.56, 33.74], [-11.09, 0.76, 32.64], [-10.74, 7.08, 31.38], [-1.14, 7.58, 30.03], [-11.08, 0.8, 29.04], [-9.72, 1.95, 44.7], [-10.06, 3.66, 42.54], [-0.12, 2.46, 41.44], [-9.71, 1.97, 40.16], [-10.05, 3.67, 38.87], [-0.12, 2.47, 37.77], [-9.7, 2.02, 35.76], [-0.12, 2.47, 33.74], [-10.05, 3.67, 32.66], [-9.71, 1.97, 31.4], [-0.13, 2.49, 30.09], [-10.04, 3.67, 29.09], [-8.69, 4.86, 44.7], [-9.03, 6.57, 42.54], [-10.4, 5.37, 41.44], [-8.69, 4.88, 40.16], [-9.03, 6.58, 38.87], [-10.39, 5.38, 37.77], [-8.67, 4.93, 35.76], [-10.4, 5.38, 33.74], [-9.03, 6.58, 32.65], [-8.67, 4.89, 31.39], [-10.36, 5.37, 30.1], [-9.01, 6.55, 29.02], [-1.5, 1.22, 44.7], [-1.84, 2.93, 42.54], [-3.21, 1.73, 41.44], [-1.49, 1.24, 40.16], [-1.83, 2.95, 38.87], [-3.2, 1.74, 37.77], [-1.48, 1.29, 35.76], [-3.2, 1.74, 33.74], [-1.84, 2.94, 32.64], [-1.51, 1.25, 31.36], [-3.21, 1.74, 30.01], [-1.82, 2.98, 28.98], [-0.47, 4.13, 44.7], [-0.81, 5.85, 42.54], [-2.18, 4.64, 41.44], [-0.47, 4.16, 40.16], [-0.81, 5.86, 38.87], [-2.17, 4.65, 37.77], [-0.45, 4.2, 35.76], [-2.18, 4.65, 33.74], [-0.81, 5.86, 32.64], [-0.47, 4.16, 31.39], [-2.16, 4.67, 30.1], [-0.75, 5.83, 29.0]], "largest_force_eV_per_A": 0.02}, "run_times": ["structure search with the learned potential PET-MAD and D3 (220 atoms): 402 s on 16 vCPUs (Intel Xeon).", "r²SCAN+rVV10 potentials and edges of a bulk crystal in our DFT code (4 atoms): 7 s on 16 vCPUs (Intel Xeon).", "HSE06 band edges of a bulk crystal in our DFT code (4 atoms): 9 s on 16 vCPUs (AMD EPYC).", "r²SCAN+rVV10 relaxation of a slab in our DFT code, 5 runs (88 to 220 atoms): 82 to 1,277 s each on 16 vCPUs (AMD EPYC).", "r²SCAN+rVV10 single point of a slab in our DFT code, 2 runs (220 atoms): 648 to 755 s each on 60 vCPUs (AMD EPYC, Intel Xeon).", "r²SCAN+rVV10 single point of a slab in our DFT code, 3 runs (88 to 132 atoms): 170 to 350 s each on 16 vCPUs (AMD EPYC, Intel Xeon)."]}